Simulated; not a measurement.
{"series": "Local modes of Be_Ga–v_As in In₀.₅Ga₀.₅As, with In and Ga in alternate (001) planes (the real alloy is mostly random), by charge", "what_changes": "the charge", "about": "These values are gathered from the members' own records, and the series may have further members that aren't given here. A pair of members is compared in the methods that have both. The methods disagree on it if two put it in opposite orders, each by more than any stated margin, and it's otherwise too close to tell if one is within that margin. Signs are counted likewise. A percentage is null where the mean size is within the margin. Agreement between methods doesn't show that they're right.", "quantities": [{"quantity": "the harmonic wavenumber of the highest local vibrational mode of the defect's light atoms and their neighbours, in cm⁻¹", "methods_and_checks": ["Plane-wave PAW DFT in VASP, by finite displacements, in cells of 64 to 224 sites. Each method relaxes the defect itself, on one fixed lattice. A mode counts as local only outside the host's phonon bands, so a defect with none may still vibrate faster than one whose mode lies in a gap between them. Another method's value is for the mode that is highest in r²SCAN, though it may not be that method's own highest. It's r²SCAN's value times their ratio, which may be from a smaller cell or fewer k-points. A small v is a vacancy. For modes of heavier atoms, r²SCAN passed a check against 45 measured lines in semiconductors, with none in an oxide. It found no mode for one. Its harmonic values of the rest were 2.0% off on average and 9% at worst, and its changes between defects in one host were 8% off, with the right sign in 269 of the 270 that were over 3%. HSE06 was about 2% off, and PBEsol and RPBE 3 to 4% too low."], "members": [{"member": "0", "note": "In r²SCAN it lies 100% above the host's phonon bands. The light atom with the largest share is Be (93%), which is nearest to As at 2.22 Å and As at 2.24 Å.", "r²SCAN": 535.0, "HSE06": 534.0, "PBEsol": 530.0, "RPBE": 551.0}, {"member": "+2", "note": "In r²SCAN it lies 102% above the host's phonon bands. The light atom with the largest share is Be (93%), which is nearest to As at 2.21 Å and As at 2.23 Å.", "r²SCAN": 541.0, "HSE06": 547.0, "PBEsol": 535.0, "RPBE": 569.0}], "agreement": {"margin": 10.0, "all methods": {"on_each_member's_sign": {"agree": 2, "disagree": 0}, "on_each_pair's_order": {"agree": 0, "disagree": 0, "too_close_to_tell": 1}}, "HSE06 against r²SCAN": {"on_each_member's_sign": {"agree": 2, "disagree": 0}, "on_each_pair's_order": {"agree": 0, "disagree": 0, "too_close_to_tell": 1}, "mean_difference": 2.5, "mean_absolute_difference_as_percent_of_the_mean_size": 0.7, "mean_absolute_difference_in_changes_between_members_as_percent_of_their_mean_size": null}, "PBEsol against r²SCAN": {"on_each_member's_sign": {"agree": 2, "disagree": 0}, "on_each_pair's_order": {"agree": 0, "disagree": 0, "too_close_to_tell": 1}, "mean_difference": -5.5, "mean_absolute_difference_as_percent_of_the_mean_size": 1.0, "mean_absolute_difference_in_changes_between_members_as_percent_of_their_mean_size": null}, "RPBE against r²SCAN": {"on_each_member's_sign": {"agree": 2, "disagree": 0}, "on_each_pair's_order": {"agree": 0, "disagree": 0, "too_close_to_tell": 1}, "mean_difference": 22.0, "mean_absolute_difference_as_percent_of_the_mean_size": 4.1, "mean_absolute_difference_in_changes_between_members_as_percent_of_their_mean_size": null}}}]}